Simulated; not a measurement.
{"material": "amorphous Al₄₆Si₄₅Ti₉ oxide", "family": "silicate, aluminate and oxynitride glasses", "design": {"Al": 46, "Mg": 0, "Sr": 0, "La": 0, "Y": 0, "Sc": 0, "Ta": 0, "Ti": 9, "nitrogen": 0}, "nominal_atomic_percent": {"Al": 16.61, "Si": 16.25, "Ti": 3.25, "O": 63.9}, "method": "One small cell of this glass, which a learned potential quenched from the melt. r²SCAN in the DFT code relaxed the atoms without spin, in a cell whose volume the potential had set, and HSE06 was run on the result. A gap lies between a cell's highest filled and lowest empty levels at Γ, so tail and defect states count. The formation energy is from the elements' crystals and O₂ and N₂ molecules, with no correction. The quench is many orders of magnitude faster than any real melt's, and the glass has no hydrogen or pores, so a deposited film may be denser or lighter. This composition may crystallise or unmix when it is really melted.", "check_against_measurements": "None of these values has been checked against measurements.", "atoms_in_the_cell": {"Al": 14, "O": 51, "Si": 13, "Ti": 2}, "shows_crystalline_order": false, "formation_energy_ev_per_atom": -3.005, "r2scan_gap_ev": 3.1, "hse06_gap_ev": 4.493, "relaxation": {"converged": true, "steps": 6, "energy_change_ev": -0.099, "largest_force_left_ev_per_angstrom": 0.058}, "structure_from_the_learned_potential": {"cubic_cell_side_angstrom": 10.269, "positions_angstrom": {"Al": [[8.883, 1.845, 3.914], [6.979, 3.228, 5.206], [0.649, 4.314, 2.569], [6.062, 8.751, 8.042], [4.948, 1.278, 8.289], [3.855, 5.536, 1.639], [8.399, 5.419, 3.828], [8.01, 7.634, 6.708], [4.712, 6.817, 6.066], [3.68, 9.599, 9.621], [7.661, 0.538, 6.767], [7.91, 6.807, 9.392], [0.599, 2.893, 5.799], [10.218, 9.945, 5.838]], "O": [[7.185, 6.027, 2.82], [9.829, 5.763, 2.821], [7.101, 1.921, 0.055], [3.649, 5.951, 10.21], [9.357, 3.224, 9.487], [8.572, 9.31, 6.205], [3.352, 2.716, 3.521], [8.427, 1.175, 8.152], [0.886, 4.656, 0.873], [4.676, 2.886, 7.813], [8.23, 0.416, 3.188], [2.091, 2.344, 6.652], [0.875, 0.067, 7.275], [4.727, 4.023, 1.705], [3.322, 7.775, 5.723], [2.923, 0.068, 5.579], [7.554, 1.609, 5.422], [6.837, 9.75, 1.225], [8.413, 3.652, 4.128], [0.963, 7.692, 1.729], [10.136, 1.389, 5.144], [2.507, 5.109, 2.856], [0.873, 8.743, 5.036], [2.041, 4.276, 8.468], [1.102, 3.802, 4.329], [5.35, 1.514, 2.091], [6.258, 6.244, 9.501], [5.007, 0.53, 9.936], [5.711, 3.232, 4.106], [7.24, 4.224, 6.603], [7.67, 8.355, 8.54], [6.501, 8.489, 3.506], [4.331, 5.871, 7.633], [8.832, 8.273, 2.435], [1.464, 2.061, 0.348], [4.738, 6.911, 2.201], [10.109, 2.509, 2.456], [6.181, 7.71, 6.637], [9.936, 4.092, 6.64], [3.338, 0.412, 8.181], [2.731, 9.243, 0.654], [9.073, 6.704, 0.367], [6.026, 0.158, 7.451], [0.951, 0.104, 2.162], [4.599, 8.202, 8.943], [5.412, 6.229, 4.634], [2.787, 8.906, 3.305], [3.273, 4.606, 5.543], [8.56, 6.206, 5.463], [9.435, 0.869, 0.387], [8.608, 6.187, 7.846]], "Si": [[8.587, 1.794, 9.604], [6.136, 0.882, 0.849], [2.487, 8.867, 4.908], [0.378, 1.366, 1.357], [4.715, 6.468, 9.166], [2.285, 0.719, 6.924], [2.727, 4.088, 4.126], [7.614, 9.32, 2.63], [8.636, 5.012, 6.698], [5.922, 6.93, 3.273], [4.848, 2.89, 2.819], [9.723, 7.111, 1.764], [1.864, 9.026, 1.977]], "Ti": [[3.407, 4.074, 7.332], [0.888, 3.612, 9.759]]}}, "structure_relaxed_by_dft": {"cubic_cell_side_angstrom": 10.269, "positions_angstrom": {"Al": [[8.866, 1.852, 3.918], [6.966, 3.237, 5.218], [0.659, 4.309, 2.578], [6.087, 8.753, 8.068], [4.942, 1.278, 8.295], [3.862, 5.544, 1.635], [8.384, 5.422, 3.812], [8.015, 7.63, 6.709], [4.73, 6.838, 6.056], [3.661, 9.601, 9.628], [7.666, 0.54, 6.756], [7.919, 6.818, 9.4], [0.58, 2.875, 5.816], [10.221, 9.932, 5.835]], "O": [[7.181, 6.039, 2.796], [9.828, 5.754, 2.816], [7.088, 1.902, 10.265], [3.637, 5.964, 10.204], [9.386, 3.205, 9.508], [8.573, 9.311, 6.197], [3.368, 2.708, 3.506], [8.466, 1.193, 8.119], [0.917, 4.648, 0.873], [4.681, 2.879, 7.79], [8.213, 0.435, 3.166], [2.071, 2.332, 6.668], [0.872, 0.046, 7.282], [4.737, 4.044, 1.699], [3.338, 7.788, 5.716], [2.907, 0.07, 5.572], [7.523, 1.612, 5.416], [6.826, 9.743, 1.216], [8.41, 3.657, 4.15], [0.96, 7.69, 1.739], [10.113, 1.38, 5.155], [2.504, 5.087, 2.862], [0.881, 8.738, 5.025], [2.108, 4.234, 8.486], [1.111, 3.766, 4.337], [5.399, 1.536, 2.103], [6.26, 6.28, 9.513], [4.985, 0.535, 9.949], [5.718, 3.291, 4.096], [7.223, 4.224, 6.618], [7.704, 8.373, 8.55], [6.498, 8.491, 3.501], [4.355, 5.885, 7.635], [8.829, 8.291, 2.423], [1.428, 2.056, 0.347], [4.735, 6.922, 2.197], [10.097, 2.507, 2.449], [6.193, 7.722, 6.655], [9.912, 4.067, 6.661], [3.33, 0.419, 8.181], [2.704, 9.238, 0.649], [9.088, 6.689, 0.368], [6.041, 0.161, 7.479], [0.922, 0.094, 2.169], [4.607, 8.22, 8.942], [5.431, 6.233, 4.635], [2.793, 8.898, 3.294], [3.285, 4.575, 5.551], [8.542, 6.196, 5.461], [9.409, 0.847, 0.383], [8.602, 6.191, 7.838]], "Si": [[8.596, 1.782, 9.586], [6.143, 0.886, 0.845], [2.493, 8.872, 4.895], [0.341, 1.35, 1.357], [4.715, 6.478, 9.175], [2.27, 0.708, 6.914], [2.729, 4.06, 4.129], [7.599, 9.325, 2.628], [8.62, 5.009, 6.697], [5.92, 6.935, 3.269], [4.862, 2.91, 2.812], [9.717, 7.115, 1.769], [1.848, 9.03, 1.986]], "Ti": [[3.431, 4.092, 7.344], [0.902, 3.6, 9.774]]}}, "run_times": ["a learned potential's quench at 7 K/ps in LAMMPS, 4 melts to a run, 4 runs (399 atoms): 3,368 to 3,436 s each on 4 vCPUs (AMD EPYC).", "a learned potential's quench of 6 small cells in LAMMPS (83 atoms): 184 s on 4 vCPUs (AMD EPYC).", "r²SCAN relaxation, 6 runs (78 to 83 atoms): 31 to 78 s each on 16 vCPUs (AMD EPYC, Intel Xeon).", "r²SCAN single point, 6 runs (78 to 83 atoms): 6 to 14 s each on 16 vCPUs (AMD EPYC, Intel Xeon).", "HSE06 single point, 6 runs (78 to 83 atoms): 13 to 36 s each on 16 vCPUs (AMD EPYC, Intel Xeon)."]}